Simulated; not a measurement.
{"reaction": "RhCl(PF3)2 + CH3OH → RhH(CH3O)Cl(PF3)2", "what": "Oxidative addition in the gas: the metal inserts into the O–H bond of CH3OH.", "about": "One reaction of two uncharged molecules in the gas. The first is a precursor for atomic layer or chemical vapour deposition, a fragment of one or the product of its earlier exchanges, and the other a co-reactant, etchant, by-product or radical that it may meet. Such reactions run where doses overlap, and are only analogues of those on a surface. The reaction was listed by rule, so the same pair may react faster in another way, and its molecules may never have been made. Each is taken as a monomer, though some, such as BH3 and many of Al's, dimerise. Formulas show which atoms are joined, and no multiple bonds.", "method": {"program": "PySCF 2.15.1, in Gaussian basis sets with density fitting. Elements beyond Kr have scalar-relativistic core potentials, and lighter ones no relativity.", "search": "The learned potential OrbMol-v2 searched each molecule's shapes, conformers and spins. It sought the path from random guesses with the bonds half made, and by drawing the free molecules together, and followed each saddle down on both sides. Isomers of one complex are taken to interconvert freely.", "structures": "The lowest few forms of each molecule and the lowest path's saddles were relaxed in ωB97X-D3(BJ), in def2-TZVP with def2-SVP on C and H. So were that path's intermediates, and the reactants' complex and the deepest one where the potential binds them by over 34 kJ/mol, in one whole spin. That functional also gave the harmonic vibrations (by finite differences), the dipoles, the Mayer bond orders and the Hirshfeld charges, whose free atoms are spherical, spin-restricted Hartree–Fock ones.", "energies": "Single points on those structures in def2-TZVPD, with no counterpoise correction. ωB97M-V is the main method, and each molecule has the spin that is lowest in it. Open shells are unrestricted, and so is a singlet saddle, pair's complex or molecule with a partly filled d shell, where ωB97X-D3(BJ) finds that lower. Those states were tested for stability only in that functional, from which the others start. The d⁰ molecules of Cr, Ru and Os were tested too, unless a doubt says otherwise, but are taken as open shells only where all four functionals prefer that by 8 kJ/mol or more, since exact exchange favours it. Other singlet molecules are restricted and untested. r²SCAN has no exact exchange, and usually puts barriers too low. Spin–orbit coupling is left out, but for the levels of free O, OH and halogen atoms, which are from separate first-order PBE0 runs in our DFT code.", "thermal_terms": "Ideal gases at 1 bar, of rigid rotors with unscaled harmonic vibrations, each in one conformer. The entropy of modes under about 100 cm⁻¹ is damped by Grimme's formula. All the methods share these terms.", "rates": "Transition-state theory from the free reactants over each saddle, with Eckart's tunnelling. That is in series with their meeting, as hard spheres 5 Å across, and with the products' parting, by detailed balance with such a meeting (or for a single product, with its falling apart at kT/h). They're forward rates, in the limit of high pressure, with any complex in a steady state. An error of 10 kJ/mol changes one eightfold at 300 °C. The shared entropies' error can be tenfold too, and isn't in the spread."}, "known_errors": ["Against measurements on small molecules, ωB97M-V missed three of our five marks. Its reaction enthalpies are off by 7 kJ/mol on average (8%) in 27 cases with no transition metal, which passed, and by 20 (24%) in 14 with one, which missed. Its 16 rates of abstraction are off threefold on average, which passed. Its 12 other rates are off twentyfold, and their changes between like cases by 106%, which missed. The worst are its only two of transition metals: Ti(NMe2)4 with NH3 is ten million times too slow, for no known reason, and Fe(CO)4 with H2, which changes spin, 20,000 times too fast. Its 20 activation energies are off by 7 kJ/mol (42%), which missed. In that order CCSD(T), which lacks that Ti case, is off by 6%, 16%, elevenfold, eightfold and 21%. Four more cases have no calculated rate. Nearly all the rates are of silanes and germanes, and none is of Mo, W, Ru, Rh or Ir, nor of an exchange between centres, a silylation, an addition to an oxo or a transfer of O.", "In 47 random cases with a rate, most of them small, a separate search from other random starts gave one over ten times higher in 1 (2%), by 300,000 times, and over ten times lower in 2.", "DFT refines only the potential's lowest saddle for a stage, unless that fails. "], "molecules": {"RhCl(PF3)2": {"spin": "singlet", "charges_e": ["Rh +0.13"], "dipole_D": 2.99, "symmetry_number": 1}, "CH3OH": {"spin": "singlet", "reacting_bonds": ["O–H 0.96 Å, order 0.98"], "charges_e": ["O -0.26"], "dipole_D": 1.78, "symmetry_number": 1}, "RhH(CH3O)Cl(PF3)2": {"spin": "singlet", "reacting_bonds": ["Rh–O 1.95 Å, order 0.69", "Rh–H 1.51 Å, order 0.90"], "charges_e": ["Rh +0.28"], "dipole_D": 3.45, "symmetry_number": 1}}, "the_parted_bond_in_the_product": "O–H 2.87 Å, order 0.03", "reaction_enthalpy_at_298_K_kJ_mol": {"ωB97M-V": 21.2, "PW6B95-D3(BJ)": 26.4, "PBE0-D3(BJ)": 19.9, "r²SCAN-D4": -11.2, "range": "37.6 kJ/mol, 191% of their mean size", "signs": "differ"}, "of_which_zero_point_kJ_mol": -2.8, "reaction_entropy_at_298_K_J_mol_K": -167.4, "ωB97M-V_reaction_free_energy_at_1_bar_kJ_mol": {"100 °C": 84.0, "200 °C": 101.0, "300 °C": 117.9, "400 °C": 134.5}, "paths": [{"whole_spin": "singlet", "tries": 128, "path": "The lowest found. A lower one may exist.", "stages": [{"saddle_between": "the reactants' complex and the product, by descents on the potential, whose saddle is like this one", "imaginary_mode_cm-1": "1040i", "enthalpy_over_the_free_reactants_at_298_K_kJ_mol": {"ωB97M-V": 72.4, "PW6B95-D3(BJ)": 73.0, "PBE0-D3(BJ)": 66.8, "r²SCAN-D4": 35.1, "range": "37.9 kJ/mol, 61% of their mean size", "signs": "agree"}, "of_which_zero_point_kJ_mol": -6.4, "entropy_at_298_K_J_mol_K": -171.4, "parting": ["O–H 1.60 Å, order 0.25"], "forming": ["Rh–O 2.02 Å, order 0.56", "Rh–H 1.54 Å, order 0.72"], "charge_on_the_first_reactants_atoms_e": 0.15, "structure_Å": "Rh 0.00 0.00 0.00; Cl 2.19 -0.70 -0.19; F -3.08 -0.63 -0.34; P -2.11 0.48 0.14; F -2.76 0.82 1.51; F -2.64 1.67 -0.70; F 1.08 -1.07 2.86; P 0.59 0.18 2.09; F -0.43 0.72 3.14; F 1.75 1.15 2.38; C 0.67 0.01 -2.92; H 0.29 0.30 -3.91; H 1.60 0.58 -2.72; H 0.93 -1.06 -2.92; O -0.34 0.30 -1.97; H 0.05 1.32 -0.80"}], "lowest_complexes_found": [{"what": "the reactants' complex", "enthalpy_over_the_free_reactants_at_298_K_kJ_mol": {"ωB97M-V": -114.4, "PW6B95-D3(BJ)": -106.4, "PBE0-D3(BJ)": -108.3, "r²SCAN-D4": -114.4, "range": "8.0 kJ/mol, 7% of their mean size", "signs": "agree"}, "entropy_at_298_K_J_mol_K": -164.3, "parting": ["O–H 0.98 Å, order 0.91"], "forming": ["Rh–O 2.16 Å, order 0.33", "Rh–H 2.46 Å, order 0.00"], "charge_on_the_first_reactants_atoms_e": -0.17}]}], "rates": {"°C": [100, 200, 300, 400], "log10_rate_constant_cm3_per_molecule_and_s": {"ωB97M-V": [-25.2, -23.0, -21.5, -20.4], "PW6B95-D3(BJ)": [-25.3, -23.0, -21.5, -20.4], "PBE0-D3(BJ)": [-24.4, -22.3, -21.0, -19.9], "r²SCAN-D4": [-20.0, -18.9, -18.1, -17.5], "range": [5.3, 4.1, 3.4, 2.9]}, "ωB97M-V_log10_chance_per_collision": [-15.8, -13.6, -12.2, -11.1], "ωB97M-V_limited_at_300_°C_by": "a saddle", "ωB97M-V_tunnelling_factor_at_the_highest_saddle": [2.1, 1.6, 1.4, 1.3]}, "doubts": ["A single product has to lose its energy in collisions, so at a reactor's low pressure the rate can be far lower, or the product may fall apart in another way.", "Some of these results are doubtful; see the notes after them."], "notes_on_the_results": {"doubts": ["In ωB97X-D3(BJ) RhH(CH3O)Cl(PF3)2 has a singlet form at least 46 kJ/mol lower, in which a new O–P bond has formed, so it may not last."]}, "run_times": ["search over shapes, conformers and spins, with the learned potential OrbMol-v2, 3 runs (6 to 16 atoms): 12 to 73 s each on 4 vCPUs (AMD EPYC, Intel Xeon).", "ωB97X-D3(BJ) relaxations and vibrations, and single points in four functionals, in PySCF, 2 runs (10 to 16 atoms): 1,721 to 4,346 s each on 16 vCPUs (AMD EPYC, Intel Xeon).", "ωB97X-D3(BJ) relaxations and vibrations, and single points in four functionals, in PySCF (6 atoms): 31 s on 4 vCPUs (AMD EPYC).", "search for a reaction's path, with the learned potential OrbMol-v2, 2 runs (16 atoms): 229 to 370 s each on 16 vCPUs (AMD EPYC).", "ωB97X-D3(BJ) saddle search and vibrations, and single points in four functionals, in PySCF (16 atoms): 1,477 s on 16 vCPUs (AMD EPYC).", "ωB97X-D3(BJ) relaxation of a complex, its vibrations, and single points in four functionals, in PySCF (16 atoms): 2,499 s on 16 vCPUs (Intel Xeon)."]}